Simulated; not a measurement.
{"property": "binding of a point defect to a dislocation", "host": "W", "host_structure": "bcc", "dislocation": "⟨100⟩ edge dislocation", "burgers_vector": "⟨100⟩, 3.15 Å long", "line": "⟨011⟩", "glide_plane": "{011}", "defect": "interstitial O", "series": ["Interstitials at the ⟨100⟩ edge dislocation in W, by defect", "Interstitial O at the dislocations of W, by dislocation", "Interstitial O at the ⟨100⟩ edge dislocation in bcc elements, by host"], "definition": "The defect's energy in the perfect crystal less that at its best place found at the core, each over the same cell without it, so that a positive value means attraction. The defect is defined by the atoms added and removed, and may take any shape.", "cell": "A periodic cell of 588 atoms, 8.9 Å long along the line, has two straight dislocations of opposite sign. Each lies 20 Å from the nearest other, and the cell was strained to cancel its mean normal stresses across the line, which leaves shear stresses of up to 0.7 GPa. One dislocation takes the defect.", "method": "Plane-wave PAW DFT in our DFT code, at 0 K, with no vibrations or spin–orbit coupling. Every run has a cutoff of 330 eV (the middle of its fade, and below the program's default for many elements), with our DFT code's larger frozen core for W, and Gaussian smearing of 0.25 eV. PBEsol relaxed the structures, at its own lattice. The values in r²SCAN and RPBE are single points on those, scaled to each one's own volume. Each supercell's energy follows our DFT code's search for lower electronic states, magnetic ones included. The reference is a perfect supercell of 252 atoms with the same length along the line. Forces are under 0.02 eV/Å, with the atoms over 11 Å across the line from the defect held, on a 1×1×2 k-mesh that is shifted by a quarter step. Half-shifted meshes of 2×2×7 and 3×3×7 in the two cells, run from the same moments with no new search, change PBEsol's binding by -0.01 eV, which is added to each method's value. They also decide between places within 0.08 eV.", "search": "At the core the learned potential PET-MAD made 88 relaxations, from unlike hollows and other places and from random leaps. DFT relaxed 1 structures: the lowest of those. The perfect crystal was searched likewise, with 4 in DFT.", "known_errors": "This kind of calculation narrowly missed its check against measurements. r²SCAN gave 9 of 13 bindings within a factor of 1.5 (median error 18%), while H in Al, N in Fe, O in Ta and Ag in Al were 36 to 70% too weak. Differences between like cases had 13 of 16 signs right, but a median error of 53%, where 50% was allowed. That covers only the hosts Al, Fe, Ni, Cu, Ag, Ta and W. In a test with embedded-atom potentials, this cell bound a vacancy 3% more strongly in W and 0% more strongly in Fe than a cell over twice as wide. In 5 DFT repeats, a line at least half as long again changed the binding by 0.015 eV (3%) on average. In 11 random cases, a search twice as wide and from another seed changed none by over 0.03 eV (3%). On nine bindings in Al, Cu, Mo and W, eight of them in smaller cells, r²SCAN in VASP differed by 0.012 eV (2%) on average, and by at most 0.035 eV (9%). On 27 in Al, Nb and Ta it differed by 0.029 eV (4%) on average, and most for Fe, whose moments differed too: by 0.12 eV (14%) in Ta, and by 0.23 eV in Nb, where our DFT code found no binding. In 58 tests of r²SCAN, PBEsol and RPBE on small cells, these settings gave forces within 0.5% of those at 600 eV with the default cores.", "binding_energy_eV": {"PBEsol": 4.07, "r²SCAN": 4.3, "RPBE": 3.96}, "agreement": "All find attraction. They span 0.34 eV, or 8% of their mean size.", "structures_in_PBEsol": {"about": "Of the main states. Atoms are given in Å from the guest, with z along the line, and at the core y normal to {011}. The crystal's nearest neighbours are 2.73 Å apart. An interstitial's clean site is the six nearest atoms of the clean cell. A Löwdin charge depends on its basis, and suits only a comparison of the two places.", "clean_core": {"atoms_unlike_the_crystal's_by_common_neighbour_analysis_in_4.46_ang_of_line": {"other": 10}}, "at_the_core": {"ang_from_the_core's_middle": 1.8, "side": "away from the extra half-plane (stretched)", "clean_site's_Voronoi_volume_percent_over_the_crystal's": 14.2, "nearest_atoms": "4 W at 2.03–2.06 Å", "host_atoms_that_moved_over_0.3_bonds": 0, "Lowdin_charge_e": -0.53, "moment_added_to_the_cell_muB": 0.0, "atoms": ["O 0.00 0.00 0.00", "W -1.59 -0.59 -1.12", "W 1.56 -0.72 1.10", "W -0.93 1.40 1.18", "W 1.02 1.36 -1.17", "W -0.66 -3.04 -1.12", "W 0.73 -3.15 1.10", "W 2.85 1.53 1.11", "W -3.20 -0.50 1.13", "W 3.18 -0.63 -1.14", "W -2.91 1.64 -1.13", "W -2.06 -2.84 1.11", "W -0.72 1.32 -3.37", "W 0.93 1.35 3.32", "W -1.50 -0.52 3.38", "W 1.47 -0.69 -3.38", "W 0.83 3.56 1.10", "W 2.12 -2.97 -1.13", "W -0.86 3.56 -1.12"]}, "in_the_perfect_crystal": {"nearest_atoms": "4 W at 1.94–1.95 Å", "host_atoms_that_moved_over_0.3_bonds": 0, "Lowdin_charge_e": -0.46, "moment_added_to_the_cell_muB": 0.0, "atoms": ["O 0.00 0.00 0.00", "W -0.84 -1.24 1.23", "W 0.85 -1.23 -1.24", "W -0.84 1.24 -1.24", "W 0.85 1.25 1.23", "W -2.41 1.13 1.12", "W -2.41 -1.13 -1.13", "W 2.42 -1.13 1.12", "W 2.42 1.13 -1.13", "W -0.79 1.12 3.34", "W 0.80 -1.11 3.34", "W -0.79 -1.12 -3.36", "W 0.80 -3.36 1.11", "W -0.79 -3.36 -1.12", "W -0.79 3.36 1.11", "W 0.80 1.12 -3.36", "W 0.80 3.36 -1.12"]}}, "run_times": ["PBEsol relaxation of the host alone in the dipole's cell, with a search for lower electronic states, in our DFT code (588 atoms): 131 s on one H200.", "a search of a defect's sites and shapes, with the learned potential PET-MAD, 2 runs (252 to 588 atoms): 453 to 681 s each on 16 vCPUs (AMD EPYC).", "PBEsol relaxation of the defect in the dipole's cell, with a search for lower electronic states, in our DFT code (589 atoms): 123 s on one H100.", "PBEsol single point of the host alone in the dipole's cell, on a finer mesh, in our DFT code (588 atoms): 66 s on one H200.", "PBEsol single point of the defect in the dipole's cell, on a finer mesh, in our DFT code (589 atoms): 71 s on one H100.", "r²SCAN single point of the defect in the dipole's cell, with a search for lower electronic states, in our DFT code (589 atoms): 183 s on one H100.", "r²SCAN single point of the host alone in the dipole's cell, with a search for lower electronic states, in our DFT code (588 atoms): 182 s on one H200.", "RPBE single point of the defect in the dipole's cell, with a search for lower electronic states, in our DFT code (589 atoms): 102 s on one H100.", "RPBE single point of the host alone in the dipole's cell, with a search for lower electronic states, in our DFT code (588 atoms): 100 s on one H200.", "PBEsol relaxation of the host alone in the perfect supercell, with a search for lower electronic states, in our DFT code (252 atoms): 553 s on 16 vCPUs (AMD EPYC).", "PBEsol relaxation of the defect in the perfect supercell, with a search for lower electronic states, in our DFT code, 3 runs (253 atoms): 27 to 29 s each on one H100.", "PBEsol relaxation of the defect in the perfect supercell, with a search for lower electronic states, in our DFT code (253 atoms): 2,846 s on 16 vCPUs (Intel Xeon).", "PBEsol single point of the host alone in the perfect supercell, on a finer mesh, in our DFT code (252 atoms): 38 s on one H200.", "PBEsol single point of the defect in the perfect supercell, on a finer mesh, in our DFT code (253 atoms): 28 s on one H100.", "r²SCAN single point of the defect in the perfect supercell, with a search for lower electronic states, in our DFT code (253 atoms): 37 s on one H100.", "r²SCAN single point of the host alone in the perfect supercell, with a search for lower electronic states, in our DFT code (252 atoms): 1,137 s on 16 vCPUs (AMD EPYC).", "RPBE single point of the defect in the perfect supercell, with a search for lower electronic states, in our DFT code (253 atoms): 23 s on one H100.", "RPBE single point of the host alone in the perfect supercell, with a search for lower electronic states, in our DFT code (252 atoms): 642 s on 16 vCPUs (AMD EPYC)."]}